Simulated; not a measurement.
{"formula": "SrCuGa3", "space_group": "I4mm", "property": "Bader charges", "method": {"name": "r²SCAN, with Bader's analysis of the density", "program": "our DFT code", "known_error": "In our tests on over 100 crystals, our DFT code's and VASP's mean charges of an element differed by 0.01 e in the median, and by about 0.3 e at most, in perchlorates, where our DFT code's match a calculation with all the electrons."}, "notes": ["Sites are numbered by element in the order of the structure's list, and are given only where an element's atoms differ by 0.05 e or more.", "A Bader charge is not an oxidation state: in a salt it's usually smaller, and in an alloy it also counts how the atoms share the space.", "Our own script averages the atoms' charges, and gives any maximum of the density on a bond between two like atoms of a non-metal or metalloid to those atoms.", "Electrons between the atoms, as in an electride, count as an atom's unless the density has a maximum there."], "values": {"mean_charges_e": {"Sr": 1.35, "Cu": -0.54, "Ga": -0.27}, "charges_of_unlike_sites_e": {"Ga1": -0.49, "Ga2": -0.16}, "mean_basin_volumes_Å3": {"Sr": 18.5, "Cu": 18.1, "Ga": 20.4}}, "structure": {"cell": {"a": 4.254, "c": 10.81}, "sites": [["Sr", "2a", 0, 0, 0], ["Cu", "2a", 0, 0, 0.3776], ["Ga", "2a", 0, 0, 0.6074], ["Ga", "4b", 0, 0.5, 0.256]], "relaxed_in": "r²SCAN", "starting_structure": "a guess, made by putting other elements into a known structure and scaling its cell"}, "ground_state": {"method": "r²SCAN", "program": "our DFT code", "energy_above_hull_meV_per_atom": 6, "magnetic_order": "none"}, "run_times": {"this_property": ["Our DFT code, r²SCAN single point with Bader charges (5 atoms, 864 k-points): 30 s on 4 vCPUs (Intel Xeon)."]}}